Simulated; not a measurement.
{"series": "Wet etching by OH⁻, with 6 further water molecules: M(OH)₂(H₂O)–PH₂", "what_changes": "the element M", "about": "These values are gathered from the members' own records, and the series may have further members that aren't given here. A pair of members is compared in the methods that have both. The methods disagree on it if two put it in opposite orders, each by more than any stated margin, and it's otherwise too close to tell if one is within that margin. Signs are counted likewise. A percentage is null where the mean size is within the margin. Agreement between methods doesn't show that they're right.", "quantities": [{"quantity": "the free-energy barrier at 25 °C, in kJ/mol, as the largest rise from the separate reactants, their complex or an intermediate", "methods_and_checks": ["Each cluster is a free molecule, whose name gives the bond that breaks after a dash, or as atoms 1 and 2 of its SMILES, and one step's rate isn't a film's etch rate. The functionals' values are def2-TZVPD single points by PySCF 2.15.1, in SMD water unless another continuum is named, on B3LYP-D4's structures, which a learned potential proposed, and with B3LYP-D4's vibrations. Any CCSD(T) is Psi4 1.11's DLPNO, with MP2's correction to the basis limit and ωB97M-V's solvation. The separate reactants are the cluster alone, and the etchant with its waters, each at 1 mol/L but for water, which is pure. Every method's barrier is along the path whose top is the lowest found by ωB97M-V, though it may start from a minimum beside that path, and every method's highest free energy is on that same path, which needn't be the lowest by the other methods. These calculations missed their check against measurements. ωB97M-V's barriers are 13 kJ/mol (17%) off on average for molecules in water, and order 49 of 53 clearly different pairs rightly, but its differences are about as far off as the measured ones are large. Against films' etch rates it's 27 kJ/mol (30%) off for Si, Ge and their compounds, and 44 (54%) too low for metals' oxides. It orders only 24 of 35 clear pairs of films rightly, and wrongly makes nitride faster than silica in dilute HF, and Ge slower than Si in H₂O₂.", "A metal starts with at most four neighbours here, fewer than it has in many solids, and so may react far more easily than its film. Its levels include its uptake of water, which is taken to be fast, so they aren't like for like with a nonmetal's. It can take up only the case's own few waters, which it shares with any second metal, so it may still have too few.", "Water's own path also runs in such a bath, so a barrier above water's doesn't mean that this etchant slows the step."], "members": [{"member": "Ga(OH)₂(H₂O)–PH₂", "note": "Hydrolysis.", "ωB97M-V": 83.7, "PBE0-D3(BJ)": 84.6, "r²SCAN-D4": 82.8, "LC-ωPBE-D3(BJ)": 84.7, "ωB97M-V in C-PCM": 85.1}, {"member": "In(OH)₂(H₂O)–PH₂", "note": "Hydrolysis.", "ωB97M-V": 99.3, "PBE0-D3(BJ)": 107.8, "r²SCAN-D4": 97.8, "LC-ωPBE-D3(BJ)": 100.4, "ωB97M-V in C-PCM": 98.5}], "agreement": {"margin": 4.0, "all methods": {"on_each_member's_sign": {"agree": 2, "disagree": 0}, "on_each_pair's_order": {"agree": 1, "disagree": 0}}, "PBE0-D3(BJ) against ωB97M-V": {"on_each_member's_sign": {"agree": 2, "disagree": 0}, "on_each_pair's_order": {"agree": 1, "disagree": 0}, "mean_difference": 4.7, "mean_absolute_difference_as_percent_of_the_mean_size": 5.1, "mean_absolute_difference_in_changes_between_members_as_percent_of_their_mean_size": 48.7}, "r²SCAN-D4 against ωB97M-V": {"on_each_member's_sign": {"agree": 2, "disagree": 0}, "on_each_pair's_order": {"agree": 1, "disagree": 0}, "mean_difference": -1.2, "mean_absolute_difference_as_percent_of_the_mean_size": 1.3, "mean_absolute_difference_in_changes_between_members_as_percent_of_their_mean_size": 3.8}, "LC-ωPBE-D3(BJ) against ωB97M-V": {"on_each_member's_sign": {"agree": 2, "disagree": 0}, "on_each_pair's_order": {"agree": 1, "disagree": 0}, "mean_difference": 1.05, "mean_absolute_difference_as_percent_of_the_mean_size": 1.1, "mean_absolute_difference_in_changes_between_members_as_percent_of_their_mean_size": 0.6}, "ωB97M-V in C-PCM against ωB97M-V": {"on_each_member's_sign": {"agree": 2, "disagree": 0}, "on_each_pair's_order": {"agree": 1, "disagree": 0}, "mean_difference": 0.3, "mean_absolute_difference_as_percent_of_the_mean_size": 1.2, "mean_absolute_difference_in_changes_between_members_as_percent_of_their_mean_size": 14.1}}}, {"quantity": "the path's highest free energy above the separate reactants at 25 °C, in kJ/mol", "methods_and_checks": ["Each cluster is a free molecule, whose name gives the bond that breaks after a dash, or as atoms 1 and 2 of its SMILES, and one step's rate isn't a film's etch rate. The functionals' values are def2-TZVPD single points by PySCF 2.15.1, in SMD water unless another continuum is named, on B3LYP-D4's structures, which a learned potential proposed, and with B3LYP-D4's vibrations. Any CCSD(T) is Psi4 1.11's DLPNO, with MP2's correction to the basis limit and ωB97M-V's solvation. The separate reactants are the cluster alone, and the etchant with its waters, each at 1 mol/L but for water, which is pure. Every method's barrier is along the path whose top is the lowest found by ωB97M-V, though it may start from a minimum beside that path, and every method's highest free energy is on that same path, which needn't be the lowest by the other methods. These calculations missed their check against measurements. ωB97M-V's barriers are 13 kJ/mol (17%) off on average for molecules in water, and order 49 of 53 clearly different pairs rightly, but its differences are about as far off as the measured ones are large. Against films' etch rates it's 27 kJ/mol (30%) off for Si, Ge and their compounds, and 44 (54%) too low for metals' oxides. It orders only 24 of 35 clear pairs of films rightly, and wrongly makes nitride faster than silica in dilute HF, and Ge slower than Si in H₂O₂.", "A metal starts with at most four neighbours here, fewer than it has in many solids, and so may react far more easily than its film. Its levels include its uptake of water, which is taken to be fast, so they aren't like for like with a nonmetal's. It can take up only the case's own few waters, which it shares with any second metal, so it may still have too few.", "Water's own path also runs in such a bath, so a barrier above water's doesn't mean that this etchant slows the step."], "members": [{"member": "Ga(OH)₂(H₂O)–PH₂", "ωB97M-V": 33.6, "PBE0-D3(BJ)": 27.6, "r²SCAN-D4": 23.9, "LC-ωPBE-D3(BJ)": 40.1, "ωB97M-V in C-PCM": 11.3}, {"member": "In(OH)₂(H₂O)–PH₂", "ωB97M-V": 59.2, "PBE0-D3(BJ)": 61.6, "r²SCAN-D4": 49.0, "LC-ωPBE-D3(BJ)": 63.7, "ωB97M-V in C-PCM": 35.9}], "agreement": {"margin": 4.0, "all methods": {"on_each_member's_sign": {"agree": 2, "disagree": 0}, "on_each_pair's_order": {"agree": 1, "disagree": 0}}, "PBE0-D3(BJ) against ωB97M-V": {"on_each_member's_sign": {"agree": 2, "disagree": 0}, "on_each_pair's_order": {"agree": 1, "disagree": 0}, "mean_difference": -1.8, "mean_absolute_difference_as_percent_of_the_mean_size": 9.1, "mean_absolute_difference_in_changes_between_members_as_percent_of_their_mean_size": 32.8}, "r²SCAN-D4 against ωB97M-V": {"on_each_member's_sign": {"agree": 2, "disagree": 0}, "on_each_pair's_order": {"agree": 1, "disagree": 0}, "mean_difference": -9.95, "mean_absolute_difference_as_percent_of_the_mean_size": 21.4, "mean_absolute_difference_in_changes_between_members_as_percent_of_their_mean_size": 2.0}, "LC-ωPBE-D3(BJ) against ωB97M-V": {"on_each_member's_sign": {"agree": 2, "disagree": 0}, "on_each_pair's_order": {"agree": 1, "disagree": 0}, "mean_difference": 5.5, "mean_absolute_difference_as_percent_of_the_mean_size": 11.9, "mean_absolute_difference_in_changes_between_members_as_percent_of_their_mean_size": 7.8}, "ωB97M-V in C-PCM against ωB97M-V": {"on_each_member's_sign": {"agree": 2, "disagree": 0}, "on_each_pair's_order": {"agree": 1, "disagree": 0}, "mean_difference": -22.8, "mean_absolute_difference_as_percent_of_the_mean_size": 49.1, "mean_absolute_difference_in_changes_between_members_as_percent_of_their_mean_size": 3.9}}}]}